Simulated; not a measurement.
{"material": "Pnma NaMgF₃(010) on Aem2 Bi₂TeO₅(100)", "family": "junctions of semiconductors and insulators", "design": {"substrate": "Bi2TeO5", "film": "NaMgF3", "fit": 1}, "method": "One abrupt interface between two stoichiometric slabs in vacuum, at 0 K, with the film strained to the substrate. Indices are on the axes of each space group's standard setting. Each crystal was relaxed beforehand in r²SCAN+rVV10 in VASP. The learned potential PET-MAD ranked its faces and endings, and with D3 chose the arrangement, and but for magnetic metals and some other magnets set the film's thinning and inner displacements and each slab's far face, which DFT holds as they are. r²SCAN+rVV10 in our DFT code (PAW, 480 eV, dipole correction) relaxed up to 6 Å on each side of the interface, and the same atoms of each slab alone, for up to three pairs of endings. The values are those of the pair with the highest work of separation less the cost of its two cuts, which is the potential's less what the bare slabs gain in DFT. Band edges are those of the unstrained bulk crystals in HSE06, plus any spin–orbit shift from r²SCAN in VASP, lined up by the atoms' potentials in each slab's middle, and followed to the interface along any field there.", "check_against_measurements": {"summary": "The valence offsets were compared with published measurements on 103 pairs, whatever face was measured, and the conduction offsets on 40, many of them derived from measured gaps. They were 0.91 and 0.93 eV off (root mean square). Half of the valence offsets were within 0.38 eV, but 19 missed by over 1 eV, and the worst by 3.9 eV. Sorted afterwards, those with a face that is said to be made neutral by a partly filled plane, or with a warning of a field, did no better than predicting no change, and those with a gap of over 6 eV were about 1.2 eV off. The work and the dipole are unchecked. About a fifth of the library was added after this comparison: most of its magnets, ordered alloys and semimetals, every crystal of over 24 atoms, and those with Pr, Nd or a noble gas.", "properties": {"valence offset": {"bar": "missed, with a mean error in a change of 0.92 eV, against a bar of 0.35 and 1.76 for predicting no change", "least_change_taken_as_resolved": "0.95 eV"}, "conduction offset": {"bar": "missed, with a mean error in a change of 0.70 eV, against a bar of 0.35 and 1.42 for predicting no change", "least_change_taken_as_resolved": "0.95 eV"}}}, "known_limit": "Our DFT code often warns that a k-mesh, which is shifted off Γ, lacks the crystal's symmetry. For 107 bulk crystals with that warning, the HSE06 gaps were within 0.1 eV of VASP's. Its effect on the slabs is untested.", "warnings": ["Only those faces of Bi₂TeO₅ that have small cells were tried, so it may have one of lower energy.", "Nothing tests how far the two crystals would react in time, or whether this interface could be grown. Other faces, endings or oxygen contents can give very different values."], "caution": "Some of these results are doubtful; see the notes after them.", "substrate": {"formula": "Bi2TeO5", "space_group": "Aem2", "lattice_lengths_A": [11.521, 16.439, 5.494], "face": "(100)", "cells_in_the_ending": 1, "outer_planes_before_relaxing": "O₂, BiTe₂ at 0.7 Å, O₂ at 1.6 Å, O₂ at 2.3 Å", "on_the_relaxed_bare_face": "each element's outermost atom lies at a depth of 0.0 Å for O, 0.6 Å for Bi and 0.7 Å for Te", "hse06_gap_eV": 3.09, "r2scan_rvv10_gap_without_spin_orbit_coupling_eV": 2.47, "spin_orbit_coupling_included": true, "bare_ionisation_energy_eV": 6.16, "bare_electron_affinity_eV": 3.07}, "film": {"formula": "NaMgF3", "space_group": "Pnma", "lattice_lengths_A": [5.442, 7.553, 5.269], "face": "(010)", "cells_in_the_ending": 1, "outer_planes_before_relaxing": "F₂, Mg₂ at 0.4 Å, F₂ at 0.8 Å, Na₂F₂ at 2.3 Å", "on_the_relaxed_bare_face": "each element's outermost atom lies at a depth of 0.0 Å for F, 0.4 Å for Mg and 2.1 Å for Na", "note": "The lattice lengths are the unstrained crystal's, and the bare levels the strained film's.", "hse06_gap_eV": 9.61, "r2scan_rvv10_gap_without_spin_orbit_coupling_eV": 8.16, "spin_orbit_coupling_included": false, "bare_ionisation_energy_eV": 9.69, "bare_electron_affinity_eV": 0.08}, "fit": "3 cells of NaMgF₃(010) on 2 of Bi₂TeO₅(100), with [100] along [001], in 90.3 Å² and 278 atoms; the film is strained by +4.0% and +1.0% in the plane and −1.2% along its normal", "values": {"valence_offset_eV": -3.11, "conduction_offset_eV": 3.41, "work_of_separation_J_per_m2": 0.8, "shortest_distance_across_A": 2.12, "interface_dipole_eV": 0.43, "alignment": "straddling (type I), with the lower conduction edge in Bi₂TeO₅ and the higher valence edge in Bi₂TeO₅"}, "standard_errors": {}, "definitions": {"valence_offset_eV": "The film's valence edge less the substrate's.", "conduction_offset_eV": "The film's conduction edge less the substrate's.", "work_of_separation_J_per_m2": "The energy to part the interface into two relaxed slabs, with the film still strained.", "shortest_distance_across_A": "The shortest distance between an atom of the substrate and one of the film.", "interface_dipole_eV": "How far joining raises the film's levels against the substrate's, from where a common vacuum level puts them."}, "search": ["the learned potential PET-MAD, with D3's dispersion, relaxed 32 placings of 2 pairs of endings, and has a work of separation of 0.85 J/m² for this one", "Bi₂TeO₅ ends, before relaxing and in one cell of its face, in O₂, BiTe₂ at 0.7 Å, O₂ at 1.6 Å, O₂ at 2.3 Å", "NaMgF₃ ends, before relaxing and in one cell of its face, in F₂, Mg₂ at 0.4 Å, F₂ at 0.8 Å, Na₂F₂ at 2.3 Å"], "other_endings": ["in the same DFT with NaMgF₃ ending in Na₂F₂, F₂ at 1.5 Å, Mg₂ at 1.9 Å, F₂ at 2.3 Å, which ranks 0.21 J/m² behind: valence offset −3.48 eV, conduction offset +3.04 eV, dipole −0.23 eV and work of separation 0.59 J/m², with a bare ionisation energy of 9.40 eV for NaMgF₃ and Na–O nearest across (its joined cell's furthest atom, of O, moved 1.30 Å; less sure, for a rearranged joined cell)"], "bonding": "shortest distance across 2.12 Å (Mg–O, the film's atom first); contacts within 1.17 times their covalent radii and 0.7 Å of both atoms' shortest: Mg–O 6.6 per nm² at 2.12–2.24 Å", "structure": {"cell_A": [[5.494, 0.0, 0.0], [0.0, 16.439, 0.0], [0.0, 0.0, 53.76]], "symbols": "O O Bi Te Te O O O O O Bi Bi Bi O O O O O O Bi Bi Bi O O O O O Te Te Bi O O O O Bi Te Te O O O O O Bi Bi Bi O O O O O O Bi Bi Bi O O O O O Te Te Bi O O O O Bi Te Te O O O O O Bi Bi Bi O O O O O O Bi Bi Bi O O O O O Te Te Bi O O O O Bi Te Te O O O O O Bi Bi Bi O O O O O O Bi Bi Bi O O O O O Te Te Bi O O Na Na F F F F Mg Mg F F Na Na F F F F Mg Mg F F Na Na F F F F Mg Mg F F Na Na F F F F Mg Mg F F Na Na F F F F Mg Mg F F Na Na F F F F Mg Mg F F Na Na F F F F Mg Mg F F Na Na F F F F Mg Mg F F Na Na F F F F Mg Mg F F Na Na F F F F Mg Mg F F Na Na F F F F Mg Mg F F Na Na F F F F Mg Mg F F Na Na F F F F Mg Mg F F Na Na F F F F Mg Mg F F Na Na F F F F Mg Mg F F", "substrate_atoms": 128, "positions_from_the_learned_potential_A": [[1.61, 5.81, 6.82], [1.6, 2.39, 6.82], [0.24, 4.11, 7.4], [2.98, 6.9, 7.52], [2.97, 1.32, 7.52], [4.08, 5.64, 8.36], [4.06, 2.6, 8.36], [2.12, 7.55, 9.04], [2.12, 0.67, 9.05], [0.9, 4.1, 9.34], [2.83, 4.11, 10.38], [0.23, 6.83, 10.51], [0.23, 1.39, 10.51], [1.77, 5.58, 11.56], [1.77, 2.64, 11.56], [4.1, 0.0, 11.77], [1.35, 0.0, 11.77], [4.52, 2.64, 11.98], [4.52, 5.58, 11.98], [2.98, 1.4, 13.03], [2.98, 6.82, 13.03], [0.08, 4.11, 13.16], [3.63, 4.11, 14.18], [4.87, 0.73, 14.5], [4.87, 7.49, 14.5], [1.32, 2.61, 15.18], [1.32, 5.61, 15.18], [0.28, 1.31, 16.02], [0.28, 6.91, 16.02], [2.9, 4.11, 16.11], [4.43, 2.39, 16.77], [4.43, 5.83, 16.77], [1.68, 5.83, 18.29], [1.68, 2.39, 18.29], [0.16, 4.11, 18.95], [3.03, 6.91, 19.03], [3.03, 1.31, 19.03], [4.07, 5.61, 19.88], [4.07, 2.61, 19.88], [2.13, 7.49, 20.56], [2.13, 0.73, 20.56], [0.89, 4.11, 20.88], [2.83, 4.11, 21.9], [0.23, 6.82, 22.03], [0.23, 1.4, 22.03], [1.77, 5.58, 23.08], [1.77, 2.64, 23.08], [4.1, 0.0, 23.29], [1.35, 0.0, 23.29], [4.49, 2.66, 23.49], [4.43, 5.54, 23.38], [3.01, 1.47, 24.52], [2.94, 6.83, 24.48], [5.45, 4.22, 24.74], [3.49, 4.06, 25.66], [5.19, 0.76, 25.76], [5.48, 6.55, 25.77], [1.14, 2.82, 26.78], [0.74, 5.11, 28.11], [0.18, 1.33, 27.47], [0.1, 6.82, 27.63], [2.9, 4.02, 27.7], [3.89, 1.91, 27.92], [3.78, 6.52, 28.06], [4.36, 14.03, 6.82], [4.35, 10.61, 6.82], [2.99, 12.33, 7.4], [0.23, 15.12, 7.52], [0.23, 9.54, 7.52], [1.33, 13.85, 8.36], [1.32, 10.82, 8.36], [4.87, 15.77, 9.04], [4.87, 8.89, 9.05], [3.64, 12.32, 9.34], [0.09, 12.33, 10.38], [2.98, 15.05, 10.51], [2.98, 9.61, 10.51], [4.52, 13.8, 11.56], [4.52, 10.86, 11.56], [1.35, 8.22, 11.77], [4.1, 8.22, 11.77], [1.77, 10.86, 11.98], [1.77, 13.8, 11.98], [0.23, 9.62, 13.03], [0.23, 15.04, 13.03], [2.83, 12.33, 13.16], [0.89, 12.33, 14.18], [2.13, 8.95, 14.5], [2.13, 15.7, 14.5], [4.07, 10.83, 15.18], [4.07, 13.83, 15.18], [3.03, 9.53, 16.02], [3.03, 15.13, 16.02], [0.16, 12.33, 16.11], [1.68, 10.61, 16.77], [1.68, 14.05, 16.77], [4.43, 14.05, 18.29], [4.43, 10.61, 18.29], [2.9, 12.33, 18.95], [0.28, 15.13, 19.03], [0.28, 9.53, 19.03], [1.32, 13.83, 19.88], [1.32, 10.83, 19.88], [4.87, 15.7, 20.56], [4.87, 8.95, 20.56], [3.63, 12.33, 20.88], [0.08, 12.33, 21.9], [2.98, 15.04, 22.03], [2.98, 9.62, 22.03], [4.52, 13.8, 23.08], [4.52, 10.86, 23.08], [1.35, 8.22, 23.29], [4.1, 8.22, 23.29], [1.74, 10.89, 23.47], [1.7, 13.74, 23.38], [0.26, 9.7, 24.52], [0.19, 15.07, 24.49], [2.72, 12.44, 24.72], [0.75, 12.26, 25.63], [2.38, 9.08, 25.78], [2.75, 14.8, 25.69], [4.15, 10.85, 26.89], [3.1, 13.08, 27.89], [2.95, 9.51, 27.51], [2.86, 14.93, 27.58], [0.23, 12.29, 27.66], [1.33, 10.41, 28.06], [1.0, 15.05, 27.91], [1.03, 12.78, 46.74], [3.77, 9.79, 46.73], [3.26, 13.11, 46.94], [0.51, 14.93, 46.94], [2.35, 11.02, 45.44], [5.09, 11.54, 45.44], [0.73, 9.93, 45.08], [3.47, 12.64, 45.08], [4.59, 14.27, 44.68], [1.84, 13.77, 44.69], [0.44, 12.71, 43.17], [3.19, 15.33, 43.16], [3.63, 12.12, 43.19], [0.88, 10.44, 43.19], [1.85, 13.77, 41.68], [4.6, 14.27, 41.68], [3.46, 12.65, 41.31], [0.72, 9.91, 41.31], [5.08, 11.53, 40.94], [2.33, 11.03, 40.94], [1.0, 12.59, 39.44], [3.74, 9.96, 39.44], [3.29, 13.18, 39.44], [0.56, 14.85, 39.44], [2.33, 11.03, 37.95], [5.08, 11.53, 37.95], [0.72, 9.91, 37.58], [3.47, 12.65, 37.58], [4.6, 14.27, 37.21], [1.85, 13.77, 37.21], [0.44, 12.71, 35.71], [3.19, 15.33, 35.71], [3.64, 12.12, 35.71], [0.88, 10.45, 35.71], [1.84, 13.78, 34.14], [4.61, 14.26, 34.23], [3.47, 12.64, 33.84], [0.72, 9.92, 33.84], [5.09, 11.52, 33.48], [2.34, 11.03, 33.49], [0.92, 12.67, 32.0], [3.69, 9.95, 31.95], [3.45, 13.09, 31.97], [0.5, 15.03, 31.96], [2.28, 11.07, 30.5], [4.96, 11.45, 30.03], [0.77, 9.85, 30.05], [3.35, 12.69, 30.06], [4.49, 14.3, 29.84], [1.69, 13.67, 30.11], [1.03, 1.82, 46.74], [3.77, 15.27, 46.73], [3.26, 2.15, 46.94], [0.51, 3.97, 46.94], [2.35, 0.06, 45.44], [5.09, 0.59, 45.44], [0.73, 15.41, 45.08], [3.47, 1.68, 45.08], [4.59, 3.31, 44.68], [1.84, 2.81, 44.69], [0.44, 1.75, 43.17], [3.19, 4.37, 43.16], [3.63, 1.16, 43.19], [0.88, 15.92, 43.19], [1.85, 2.81, 41.68], [4.6, 3.31, 41.68], [3.46, 1.69, 41.31], [0.72, 15.39, 41.31], [5.08, 0.57, 40.94], [2.33, 0.07, 40.94], [1.0, 1.63, 39.44], [3.74, 15.44, 39.44], [3.29, 2.22, 39.44], [0.56, 3.89, 39.44], [2.33, 0.07, 37.95], [5.08, 0.57, 37.95], [0.72, 15.39, 37.58], [3.47, 1.69, 37.58], [4.6, 3.31, 37.21], [1.85, 2.81, 37.21], [0.44, 1.75, 35.71], [3.19, 4.37, 35.71], [3.64, 1.16, 35.71], [0.88, 15.93, 35.71], [1.86, 2.82, 34.22], [4.58, 3.31, 34.17], [3.45, 1.68, 33.83], [0.7, 15.42, 33.84], [5.09, 0.62, 33.49], [2.34, 0.06, 33.46], [0.92, 1.6, 31.89], [3.64, 15.42, 31.85], [3.25, 2.12, 31.92], [0.61, 3.88, 31.97], [2.24, 0.13, 30.2], [5.0, 0.54, 30.26], [0.66, 15.32, 30.02], [3.46, 1.74, 30.02], [4.48, 3.47, 29.92], [1.79, 2.85, 29.65], [1.03, 7.3, 46.74], [3.77, 4.31, 46.73], [3.26, 7.63, 46.94], [0.51, 9.45, 46.94], [2.35, 5.54, 45.44], [5.09, 6.07, 45.44], [0.73, 4.45, 45.08], [3.47, 7.16, 45.08], [4.59, 8.79, 44.68], [1.84, 8.29, 44.69], [0.44, 7.23, 43.17], [3.19, 9.85, 43.16], [3.63, 6.64, 43.19], [0.88, 4.96, 43.19], [1.85, 8.29, 41.68], [4.6, 8.79, 41.68], [3.46, 7.17, 41.31], [0.72, 4.43, 41.31], [5.08, 6.05, 40.94], [2.33, 5.55, 40.94], [1.0, 7.11, 39.44], [3.74, 4.49, 39.44], [3.29, 7.7, 39.44], [0.56, 9.37, 39.44], [2.33, 5.55, 37.95], [5.08, 6.05, 37.95], [0.72, 4.43, 37.58], [3.47, 7.17, 37.58], [4.6, 8.79, 37.21], [1.85, 8.29, 37.21], [0.44, 7.23, 35.71], [3.19, 9.85, 35.71], [3.64, 6.64, 35.71], [0.88, 4.97, 35.71], [1.85, 8.3, 34.19], [4.61, 8.78, 34.21], [3.47, 7.16, 33.83], [0.72, 4.43, 33.84], [5.09, 6.04, 33.48], [2.33, 5.56, 33.48], [0.98, 7.17, 31.98], [3.69, 4.44, 31.97], [3.3, 7.7, 31.96], [0.52, 9.46, 31.94], [2.31, 5.56, 30.45], [5.07, 6.07, 30.56], [0.66, 4.5, 30.12], [3.48, 7.13, 30.09], [4.66, 8.73, 29.72], [1.89, 8.25, 29.78]], "relaxed_positions_A": [[1.61, 5.81, 6.82], [1.6, 2.39, 6.82], [0.24, 4.11, 7.4], [2.98, 6.9, 7.52], [2.97, 1.32, 7.52], [4.08, 5.64, 8.36], [4.06, 2.6, 8.36], [2.12, 7.55, 9.04], [2.12, 0.67, 9.05], [0.9, 4.1, 9.34], [2.83, 4.11, 10.38], [0.23, 6.83, 10.51], [0.23, 1.39, 10.51], [1.77, 5.58, 11.56], [1.77, 2.64, 11.56], [4.1, 0.0, 11.77], [1.35, 0.0, 11.77], [4.52, 2.64, 11.98], [4.52, 5.58, 11.98], [2.98, 1.4, 13.03], [2.98, 6.82, 13.03], [0.08, 4.11, 13.16], [3.63, 4.11, 14.18], [4.87, 0.73, 14.5], [4.87, 7.49, 14.5], [1.32, 2.61, 15.18], [1.32, 5.61, 15.18], [0.28, 1.31, 16.02], [0.28, 6.91, 16.02], [2.9, 4.11, 16.11], [4.43, 2.39, 16.77], [4.43, 5.83, 16.77], [1.68, 5.83, 18.29], [1.68, 2.39, 18.29], [0.16, 4.11, 18.95], [3.03, 6.91, 19.03], [3.03, 1.31, 19.03], [4.07, 5.61, 19.88], [4.07, 2.61, 19.88], [2.13, 7.49, 20.56], [2.13, 0.73, 20.56], [0.89, 4.11, 20.88], [2.83, 4.11, 21.9], [0.23, 6.82, 22.03], [0.23, 1.4, 22.03], [1.77, 5.58, 23.08], [1.77, 2.64, 23.08], [4.1, 0.0, 23.29], [1.35, 0.0, 23.29], [4.49, 2.66, 23.48], [4.42, 5.54, 23.38], [3.01, 1.47, 24.52], [2.94, 6.84, 24.48], [5.45, 4.22, 24.74], [3.49, 4.03, 25.64], [5.19, 0.78, 25.76], [5.46, 6.55, 25.76], [1.15, 2.81, 26.78], [0.72, 5.12, 28.09], [0.18, 1.34, 27.47], [0.09, 6.82, 27.61], [2.9, 4.01, 27.68], [3.89, 1.91, 27.91], [3.78, 6.53, 28.05], [4.36, 14.03, 6.82], [4.35, 10.61, 6.82], [2.99, 12.33, 7.4], [0.23, 15.12, 7.52], [0.23, 9.54, 7.52], [1.33, 13.85, 8.36], [1.32, 10.82, 8.36], [4.87, 15.77, 9.04], [4.87, 8.89, 9.05], [3.64, 12.32, 9.34], [0.09, 12.33, 10.38], [2.98, 15.05, 10.51], [2.98, 9.61, 10.51], [4.52, 13.8, 11.56], [4.52, 10.86, 11.56], [1.35, 8.22, 11.77], [4.1, 8.22, 11.77], [1.77, 10.86, 11.98], [1.77, 13.8, 11.98], [0.23, 9.62, 13.03], [0.23, 15.04, 13.03], [2.83, 12.33, 13.16], [0.89, 12.33, 14.18], [2.13, 8.95, 14.5], [2.13, 15.7, 14.5], [4.07, 10.83, 15.18], [4.07, 13.83, 15.18], [3.03, 9.53, 16.02], [3.03, 15.13, 16.02], [0.16, 12.33, 16.11], [1.68, 10.61, 16.77], [1.68, 14.05, 16.77], [4.43, 14.05, 18.29], [4.43, 10.61, 18.29], [2.9, 12.33, 18.95], [0.28, 15.13, 19.03], [0.28, 9.53, 19.03], [1.32, 13.83, 19.88], [1.32, 10.83, 19.88], [4.87, 15.7, 20.56], [4.87, 8.95, 20.56], [3.63, 12.33, 20.88], [0.08, 12.33, 21.9], [2.98, 15.04, 22.03], [2.98, 9.62, 22.03], [4.52, 13.8, 23.08], [4.52, 10.86, 23.08], [1.35, 8.22, 23.29], [4.1, 8.22, 23.29], [1.74, 10.89, 23.46], [1.7, 13.74, 23.38], [0.27, 9.71, 24.52], [0.2, 15.07, 24.49], [2.73, 12.44, 24.72], [0.75, 12.25, 25.61], [2.39, 9.11, 25.77], [2.74, 14.81, 25.69], [4.16, 10.85, 26.9], [3.06, 13.08, 27.87], [2.96, 9.52, 27.5], [2.85, 14.92, 27.57], [0.25, 12.28, 27.64], [1.35, 10.42, 28.05], [1.0, 15.05, 27.9], [1.03, 12.78, 46.74], [3.77, 9.79, 46.73], [3.26, 13.11, 46.94], [0.52, 14.93, 46.94], [2.35, 11.02, 45.44], [5.1, 11.54, 45.44], [0.73, 9.93, 45.08], [3.47, 12.63, 45.08], [4.59, 14.27, 44.69], [1.84, 13.77, 44.69], [0.44, 12.71, 43.17], [3.19, 15.33, 43.16], [3.63, 12.12, 43.19], [0.89, 10.44, 43.19], [1.85, 13.77, 41.68], [4.6, 14.27, 41.68], [3.47, 12.65, 41.31], [0.72, 9.91, 41.31], [5.08, 11.52, 40.94], [2.34, 11.03, 40.94], [1.0, 12.58, 39.45], [3.74, 9.96, 39.44], [3.29, 13.18, 39.44], [0.56, 14.85, 39.44], [2.34, 11.03, 37.95], [5.08, 11.52, 37.95], [0.72, 9.91, 37.58], [3.47, 12.65, 37.58], [4.6, 14.26, 37.21], [1.85, 13.77, 37.21], [0.44, 12.71, 35.71], [3.19, 15.33, 35.71], [3.64, 12.12, 35.71], [0.88, 10.45, 35.71], [1.84, 13.77, 34.14], [4.6, 14.26, 34.23], [3.47, 12.64, 33.84], [0.72, 9.92, 33.84], [5.09, 11.52, 33.47], [2.34, 11.02, 33.49], [0.91, 12.67, 32.0], [3.69, 9.94, 31.94], [3.45, 13.09, 31.97], [0.49, 15.03, 31.95], [2.28, 11.06, 30.5], [4.96, 11.45, 30.03], [0.77, 9.85, 30.04], [3.34, 12.68, 30.06], [4.47, 14.3, 29.83], [1.67, 13.67, 30.1], [1.03, 1.82, 46.74], [3.77, 15.27, 46.73], [3.26, 2.15, 46.94], [0.52, 3.97, 46.94], [2.35, 0.06, 45.44], [5.1, 0.58, 45.44], [0.73, 15.41, 45.08], [3.47, 1.68, 45.08], [4.59, 3.31, 44.69], [1.84, 2.81, 44.69], [0.44, 1.75, 43.17], [3.19, 4.37, 43.16], [3.63, 1.16, 43.19], [0.89, 15.92, 43.19], [1.85, 2.81, 41.68], [4.6, 3.31, 41.68], [3.47, 1.69, 41.31], [0.72, 15.39, 41.31], [5.08, 0.56, 40.94], [2.34, 0.07, 40.94], [1.0, 1.62, 39.45], [3.74, 15.44, 39.44], [3.29, 2.22, 39.44], [0.56, 3.89, 39.44], [2.34, 0.07, 37.95], [5.08, 0.56, 37.95], [0.72, 15.39, 37.58], [3.47, 1.69, 37.58], [4.6, 3.3, 37.21], [1.85, 2.81, 37.21], [0.44, 1.75, 35.71], [3.19, 4.37, 35.71], [3.64, 1.16, 35.71], [0.88, 15.93, 35.71], [1.85, 2.82, 34.22], [4.57, 3.32, 34.17], [3.44, 1.68, 33.83], [0.69, 15.42, 33.84], [5.08, 0.62, 33.48], [2.34, 0.05, 33.46], [0.92, 1.59, 31.88], [3.64, 15.42, 31.85], [3.24, 2.12, 31.92], [0.61, 3.88, 31.97], [2.24, 0.13, 30.19], [5.0, 0.54, 30.26], [0.64, 15.32, 30.01], [3.45, 1.74, 30.01], [4.48, 3.47, 29.92], [1.78, 2.84, 29.65], [1.03, 7.3, 46.74], [3.77, 4.31, 46.73], [3.26, 7.63, 46.94], [0.52, 9.45, 46.94], [2.35, 5.54, 45.44], [5.1, 6.06, 45.44], [0.73, 4.45, 45.08], [3.47, 7.16, 45.08], [4.59, 8.79, 44.69], [1.84, 8.29, 44.69], [0.44, 7.23, 43.17], [3.19, 9.85, 43.16], [3.63, 6.64, 43.19], [0.89, 4.96, 43.19], [1.85, 8.29, 41.68], [4.6, 8.79, 41.68], [3.47, 7.17, 41.31], [0.72, 4.43, 41.31], [5.08, 6.04, 40.94], [2.34, 5.55, 40.94], [1.0, 7.1, 39.45], [3.74, 4.48, 39.44], [3.29, 7.7, 39.44], [0.56, 9.37, 39.44], [2.34, 5.55, 37.95], [5.08, 6.04, 37.95], [0.72, 4.43, 37.58], [3.47, 7.17, 37.58], [4.6, 8.78, 37.21], [1.85, 8.29, 37.21], [0.44, 7.23, 35.71], [3.19, 9.85, 35.71], [3.64, 6.64, 35.71], [0.88, 4.97, 35.71], [1.85, 8.3, 34.19], [4.6, 8.78, 34.2], [3.47, 7.16, 33.83], [0.72, 4.43, 33.84], [5.09, 6.05, 33.48], [2.33, 5.55, 33.47], [0.98, 7.16, 31.98], [3.69, 4.44, 31.97], [3.3, 7.69, 31.96], [0.52, 9.46, 31.94], [2.31, 5.55, 30.44], [5.07, 6.07, 30.55], [0.66, 4.49, 30.11], [3.48, 7.12, 30.08], [4.65, 8.73, 29.72], [1.87, 8.24, 29.78]], "largest_force_eV_per_A": 0.022}, "notes_on_the_results": {"warnings": ["The joined cell has rearranged, moving an atom of O in Bi₂TeO₅ by 1.7 Å, and another search could end elsewhere."]}, "run_times": ["structure search with the learned potential PET-MAD and D3 (278 atoms): 770 s on 16 vCPUs (AMD EPYC).", "r²SCAN+rVV10 potentials and edges of a bulk crystal in our DFT code, 2 runs (20 to 32 atoms): 5 to 11 s each on 16 vCPUs (AMD EPYC).", "HSE06 band edges of a bulk crystal in our DFT code (32 atoms): 25 s on 60 vCPUs (AMD EPYC).", "HSE06 band edges of a bulk crystal in our DFT code (20 atoms): 13 s on 16 vCPUs (AMD EPYC).", "r²SCAN+rVV10 relaxation of a slab in our DFT code, 5 runs (128 to 278 atoms): 196 to 1,523 s each on 16 vCPUs (AMD EPYC, Intel Xeon).", "r²SCAN+rVV10 single point of a slab in our DFT code, 5 runs (128 to 278 atoms): 113 to 659 s each on 16 vCPUs (AMD EPYC, Intel Xeon)."]}